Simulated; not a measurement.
{"property": "cleavage with guests", "host": "Ru", "host_structure": "hcp", "plane": "(0 0 0 1)", "guest": "Co on Ru sites", "coverage": "5.26 per nm², which is 1 in 3 of the plane's own cells", "series": ["The cleavage of hcp Ru on (0 0 0 1), with guests on Ru sites, 1 in 3 cells", "The cleavage of hcp Ru on (0 0 0 1), with Co on Ru sites"], "definition": "The guests lie in an ordered sheet at the cut. The work of separation is the energy to part the crystal at a cut, per unit area, and so is the sum of the two new faces' energies. The rigid one moves the two sides apart with no atom relaxed, and the traction is its slope with the opening. The relaxed work's change for each guest is the guest's energy on the new face less that in the crystal, which is the segregation energy in Rice and Wang's theory of embrittlement. A negative one weakens the crystal. The number of guests is fixed, as in a fast fracture, and every cell is neutral. The relaxed work takes them from their lowest form in the crystal to their lowest on a face, and the rigid one parts the crystal as it has relaxed around them. The rigid values are those of one cut. The cut one layer further along, or one that leaves the guests on the other half, can be weaker. Other defects of the same atoms in the crystal, such as an interstitial guest beside a vacancy, weren't searched, and may be lower. The z axis is the plane's normal, so a slab's upper face is (0 0 0 1).", "method": "r²SCAN in VASP 6.6.1 (a patched build), on 24 sites that are 17.0 Å thick, in a cell of 4.68 × 4.68 Å at 60°, with about 12.5 Å of vacuum once they're apart. The learned potential PET-MAD ranked the plane's cuts, of which r²SCAN's lowest was taken, and searched the clean faces for a reconstruction in this cell. It then relaxed the guest from the faces' outermost Ru sites, and from each sort of Ru site in the crystal, in 22 relaxations. r²SCAN relaxed the lowest forms, and every value and structure here is DFT's. In the crystal the plane's lattice and the cell's lean were held, and its height relaxed on the coarser mesh, so the traction at no opening isn't quite zero. The guest started from 6 and 2 μB, which VASP spreads over all its valence electrons, so that its d shell gets under half. In the guest's relaxations, the host's own atoms were given moments only on a face whose clean form has some. Proposed forms in which a layer peels off, or a whole dense plane of a clean face slides onto other sites, were left out, since in a metastable crystal they begin another phase. The slab's middle, with 6 of its atoms, was held as in the crystal. The rest was relaxed on 36 k-points, and the energy is on 100 k-points, with Methfessel–Paxton smearing of 0.16 eV and, where its faces differ, a dipole correction. A relaxation had that only if the slab has a gap and its two vacuum levels differ by over 1 eV. The closed cell has the same points in the plane, and its cut was opened by lengthening its third vector, with fewer points along that as it opens, which can move the curve's tail by up to 3% of the work. All values are from plane waves to 600 eV and the PAW datasets Ru_sv_GW and Co_sv_GW. Stresses were corrected for the basis's Pulay stress. Moments, parallel on each face, were tried on any d elements among the atoms that lose bonds. A magnetic state is given if it's over 4 meV lower, so where moments are just setting in, a traction can be too high by a few per cent of the peak. PBEsol, RPBE and r²SCAN+rVV10 repeated the key energies, and the traction at r²SCAN's peak, as single points on its structures, strained to their own lattices, but for r²SCAN+rVV10, which is on r²SCAN's. The other functionals had the starting moments of r²SCAN's magnetic states, and tried no others. Bader's charges are from critic2. Neighbours are listed out to 3.22 Å, or to 1.22 times the nearest one's distance if that is more, and gaps are those on the k-mesh. There is no spin–orbit coupling, zero-point motion or temperature.", "known_errors": "On the cases calculated so far, the main method missed its check against published measurements, most of them taken from abstracts or at second hand: against solutes' measured enthalpies of segregation to elements' surfaces, the sign was right in 63 of 69. The size was off by 85% (0.33 eV) at the median of 30, and typically 1.7 times the measured one, and the order was right in 87% of the pairs whose measurements differ by over 30%. In a few tests, a finer k-mesh, a thicker slab or single points in a second code, our DFT code, moved a guest's change in the relaxed work by about 0.01 eV, or under 1% of its cell's work. A harder search of 9 random cases moved none by over 0.01 eV. Those forms are included, but a face, or a guest on a site, may have a lower one too. The changes in the rigid work and the traction depend far more on the guest's form, and on how it lies to the cut: with N in AlN, two equally low forms give the first as 0.0 and −1.0 eV. ", "doubts": ["Some of these results are doubtful; see the notes after them."], "change_in_the_relaxed_work_eV_per_guest": {"r2SCAN": -0.43, "PBEsol": -0.22, "RPBE": -0.29, "r2SCAN+rVV10": -0.46}, "agreement_on_that_change": "The methods agree on the sign. They span 0.24 eV, or 69% of their mean size.", "change_in_the_relaxed_work_percent": {"r2SCAN": -6.3, "PBEsol": -3.0, "RPBE": -4.9, "r2SCAN+rVV10": -6.0}, "change_in_the_rigid_work_eV_per_guest": {"r2SCAN": -0.47, "PBEsol": -0.23, "RPBE": -0.32, "r2SCAN+rVV10": -0.51}, "change_in_the_peak_traction_percent": {"r2SCAN": -6.3, "PBEsol": -3.1, "RPBE": -4.7, "r2SCAN+rVV10": -6.2}, "agreement_on_the_traction's_change": "The methods agree on the sign. They span 3.2 percentage points, or 63% of their mean size.", "relaxed_work_of_separation_J_per_m2": {"with_guests": {"r2SCAN": 5.37, "PBEsol": 5.93, "RPBE": 4.62, "r2SCAN+rVV10": 6.14}, "clean": {"r2SCAN": 5.73, "PBEsol": 6.12, "RPBE": 4.86, "r2SCAN+rVV10": 6.53}}, "peak_traction_GPa": {"with_guests": {"r2SCAN": 37.1, "PBEsol": 40.8, "RPBE": 33.3, "r2SCAN+rVV10": 39.4}, "clean": {"r2SCAN": 39.6, "PBEsol": 42.1, "RPBE": 34.9, "r2SCAN+rVV10": 42.0}}, "cut": {"bonds_broken_in_the_cell": "9 Ru–Ru of 2.64 Å", "outermost_atoms": "3 Ru on both faces", "gap_between_its_atomic_planes_ang": 2.13}, "perfect_crystal_r2SCAN": {"space_group": "P6_3/mmc (194)", "conventional_cell_to_which_the_indices_refer": {"a_ang": 2.704, "c_ang": 4.26, "gamma": 120.0}, "atoms": [{"element": "Ru", "neighbours_ang": "6 Ru at 2.641, 6 Ru at 2.704", "bader_charge_e": 0.0}]}, "guest_in_the_crystal_r2SCAN": {"distance_from_the_cut's_middle_ang": 1.06, "neighbours_ang": "6 Ru at 2.617, 6 Ru at 2.704", "bader_charge_e": 0.19, "moment_muB": 1.71, "expansion_along_the_normal_ang": -0.04, "starts_on_the_coarser_mesh": [{"start": "one of the search's, from 6 μB on the guest", "ended": "as the one given"}, {"start": "one of the search's, from 2 μB on the guest", "energy_eV": 0.0}], "structure": {"cell_ang": [[4.056, -2.342, 0.0], [4.056, 2.342, 0.0], [0.0, 0.0, 17.004]], "atoms_ang": ["Ru -1.352 -0.765 1.050", "Ru -1.352 0.781 3.171", "Ru -1.352 -0.781 5.303", "Ru -1.352 0.781 7.439", "Ru -1.352 -0.781 9.576", "Ru -1.352 0.781 11.707", "Ru -1.352 -0.765 13.829", "Ru 1.366 -0.789 1.050", "Ru 1.352 0.781 3.173", "Ru 1.352 -0.780 5.303", "Ru 1.352 0.781 7.439", "Ru 1.352 -0.780 9.576", "Ru 1.352 0.781 11.706", "Ru 1.366 -0.789 13.829", "Ru 1.352 0.781 15.941", "Ru 4.043 -0.789 1.050", "Ru 4.056 0.781 3.173", "Ru 4.057 -0.780 5.303", "Ru 4.056 0.781 7.439", "Ru 4.057 -0.780 9.576", "Ru 4.056 0.781 11.706", "Ru 4.043 -0.789 13.829", "Ru 4.056 0.781 15.941", "Co -1.352 0.781 15.941"]}}, "guest_on_a_face_r2SCAN": {"face": "upper", "height_over_the_host's_outermost_atom_ang": 0.0, "neighbours_ang": "3 Ru at 2.567, 6 Ru at 2.704", "bader_charge_e": 0.18, "moment_muB": 1.98, "work_function_eV": {"upper_face": 4.84, "lower_face": 5.0}, "moment_muB_per_cell": 2.0, "starts_on_the_coarser_mesh": [{"start": "one of the search's, from 6 μB on the guest", "ended": "as the one given"}, {"start": "one of the search's, from 2 μB on the guest", "energy_eV": 0.0}], "structure": {"cell_ang": [[4.056, -2.342, 0.0], [4.056, 2.342, 0.0], [0.0, 0.0, 27.4]], "atoms_ang": ["Ru -1.351 -0.781 6.310", "Ru -1.351 0.780 8.361", "Ru -1.351 -0.784 10.494", "Ru -1.351 0.780 12.641", "Ru -1.351 -0.781 14.771", "Ru -1.351 0.780 16.927", "Ru -1.351 -0.772 19.035", "Ru 1.354 -0.781 6.310", "Ru 1.353 0.780 8.356", "Ru 1.350 -0.779 10.494", "Ru 1.353 0.780 12.641", "Ru 1.353 -0.781 14.771", "Ru 1.353 0.780 16.901", "Ru 1.361 -0.785 19.035", "Ru 1.353 0.780 21.077", "Ru 4.057 -0.781 6.310", "Ru 4.058 0.780 8.356", "Ru 4.061 -0.779 10.494", "Ru 4.058 0.780 12.641", "Ru 4.058 -0.781 14.771", "Ru 4.058 0.780 16.901", "Ru 4.050 -0.785 19.035", "Ru 4.058 0.780 21.077", "Co -1.351 0.780 21.079"]}}, "clean_slab_r2SCAN": {"work_function_eV": 5.0, "largest_move_from_the_crystal's_sites_ang": 0.06}, "rigid_opening_with_guests_r2SCAN": {"columns": ["opening_ang", "energy_J_per_m2", "traction_GPa", "largest_moment_muB"], "rows": ["0 | 0.0 | 0.2 | 1.71", "0.25 | 0.459 | 30.6 | 1.89", "0.45 | 1.142 | 36.5 | 1.97", "0.55 | 1.511 | 37.1 | 1.99", "0.65 | 1.879 | 36.6 | 2.0", "0.9 | 2.745 | 32.4 | 2.02", "1.4 | 4.055 | 20.1 | 2.06", "2.2 | 5.044 | 6.97 | 2.03", "apart | 5.516 | – | 2.02"]}, "rigid_opening_clean_r2SCAN": {"columns": ["opening_ang", "energy_J_per_m2", "traction_GPa"], "rows": ["0 | 0.0 | 0.13", "0.25 | 0.515 | 33.9", "0.45 | 1.261 | 39.5", "0.5 | 1.456 | 39.6", "0.65 | 2.04 | 38.7", "0.9 | 2.95 | 34.0", "1.4 | 4.333 | 21.6", "2.2 | 5.42 | 7.56", "apart | 5.915 | –"]}, "notes_on_the_results": {"doubts": ["From either of two starts, a single point for PBEsol's value kept under half the moments of the state that it repeats, so it may be another magnetic state's.", "From either of two starts, a single point for RPBE's value kept under half the moments of the state that it repeats, so it may be another magnetic state's."]}, "run_times": ["r²SCAN relaxation of the crystal, in VASP (2 atoms): 491 s on 16 vCPUs (AMD EPYC).", "a search of cuts and their faces on the learned potential PET-MAD (8 atoms): 147 s on 16 vCPUs (AMD EPYC).", "r²SCAN relaxation of a slab, in VASP (8 atoms): 353 s on 16 vCPUs (AMD EPYC).", "r²SCAN trial of moments, in VASP (8 atoms): 485 s on 16 vCPUs (AMD EPYC).", "r²SCAN relaxation of a slab, from a shake, in VASP (8 atoms): 817 s on 16 vCPUs (AMD EPYC).", "a search of faces in a wider cell on the learned potential PET-MAD (24 atoms): 118 s on 16 vCPUs (AMD EPYC).", "r²SCAN relaxation of a slab, in VASP, 3 runs (24 atoms): 468 to 2,978 s each on 32 vCPUs (AMD EPYC).", "r²SCAN trial of moments, in VASP (24 atoms): 980 s on 32 vCPUs (AMD EPYC).", "r²SCAN relaxation of a slab, from a shake, in VASP (24 atoms): 3,585 s on 32 vCPUs (AMD EPYC).", "a search of a guest's sites on the learned potential PET-MAD (24 atoms): 87 s on 16 vCPUs (AMD EPYC).", "r²SCAN single point of the closed cell, in VASP, 3 runs (24 atoms): 161 to 1,071 s each on 32 vCPUs (AMD EPYC, Intel Xeon).", "r²SCAN single point of a slab, in VASP, 4 runs (24 atoms): 442 to 3,567 s each on 32 vCPUs (AMD EPYC, Intel Xeon).", "r²SCAN single point of a partly opened cut, in VASP, 14 runs (24 atoms): 341 to 17,332 s each on 32 vCPUs (AMD EPYC, Intel Xeon).", "PBEsol relaxation of the crystal, in VASP (2 atoms): 73 s on 16 vCPUs (AMD EPYC).", "PBEsol single point of the closed cell, in VASP, 3 runs (24 atoms): 272 to 928 s each on 32 vCPUs (Intel Xeon).", "PBEsol single point of a slab, in VASP, 4 runs (24 atoms): 199 to 1,274 s each on 32 vCPUs (AMD EPYC, Intel Xeon).", "PBEsol single point of a partly opened cut, in VASP, 3 runs (24 atoms): 396 to 1,054 s each on 32 vCPUs (AMD EPYC, Intel Xeon).", "RPBE relaxation of the crystal, in VASP (2 atoms): 80 s on 16 vCPUs (AMD EPYC).", "RPBE single point of the closed cell, in VASP, 3 runs (24 atoms): 382 to 1,804 s each on 32 vCPUs (AMD EPYC).", "RPBE single point of a slab, in VASP, 4 runs (24 atoms): 311 to 1,171 s each on 32 vCPUs (AMD EPYC, Intel Xeon).", "RPBE single point of a partly opened cut, in VASP, 2 runs (24 atoms): 523 to 764 s each on 32 vCPUs (AMD EPYC).", "r²SCAN+rVV10 single point of the closed cell, in VASP, 2 runs (24 atoms): 456 to 1,079 s each on 32 vCPUs (AMD EPYC, Intel Xeon).", "r²SCAN+rVV10 single point of a slab, in VASP, 4 runs (24 atoms): 426 to 2,344 s each on 32 vCPUs (AMD EPYC).", "r²SCAN+rVV10 single point of a partly opened cut, in VASP, 2 runs (24 atoms): 532 to 1,801 s each on 32 vCPUs (AMD EPYC, Intel Xeon).", "r²SCAN relaxation of the crystal with its guest, in VASP, 2 runs (24 atoms): 1,608 to 1,656 s each on 32 vCPUs (AMD EPYC, Intel Xeon)."]}